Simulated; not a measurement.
{"formula": "Fr2RuCl6", "space_group": "Fm-3m", "property": "effective masses", "method": {"name": "r²SCAN+rVV10 without spin–orbit coupling or phonons, as the bare bands' conductivity masses, averaged over each edge's carriers at 300 K", "program": "The DFT code and BoltzTraP2 26.3.1"}, "notes": ["The distance to the next band is the least at one k-point, among the states within 0.1 eV of the edge.", "The masses are averaged over magnetic domains.", "A density-of-states mass is that of one band with both spins which would hold as many carriers.", "Spin–orbit coupling on its heavy atoms can change the masses markedly.", "The moments are held in their order, which a real crystal may have lost at 300 K. Another order, even of nearly the same energy, can halve or double a heavy mass.", "Coordinates of k are in the reciprocal axes of the conventional cell.", "The remaining notes are on the crystal's structure and ground state.", "Nearly all the compounds of Fr from which the hull is built are copies of like elements' compounds, so a missing competing phase is likelier than usual.", "Without a U, the gap in r²SCAN+rVV10 of a compound with moments on an open d shell can be several times too narrow.", "r²SCAN+rVV10 can choose the wrong magnetic order, or give one to a crystal that really has none."], "caution": "Some of these results are doubtful; see the notes after them.", "structure": {"cell": {"a": 10.28}, "sites": [["Fr", "8c", 0.25, 0.25, 0.25], ["Ru", "4a", 0, 0, 0], ["Cl", "24e", 0.228, 0, 0]], "relaxed_in": "r²SCAN+rVV10", "starting_structure": "a guess, made by putting other elements into another crystal's structure, with its cell estimated from like compounds, by learned potentials and a fit to DFT's volumes"}, "values": {"electron_mass_mₑ": 14, "electron_density_of_states_mass_mₑ": 12, "effective_density_of_conduction_states_at_300_K_per_cm3": 9.9e+20, "conduction_bottom_at": "near k = (0.55, 0.28, 0.25)", "distance_to_the_next_conduction_band_of_its_spin_eV": 0.0, "distance_to_the_conduction_bottom_of_the_other_spin_eV": 1.18, "hole_mass_mₑ": 16, "hole_density_of_states_mass_mₑ": 13, "effective_density_of_valence_states_at_300_K_per_cm3": 1.2e+21, "valence_top_at": "near k = (0.48, 0.49, 0)", "distance_to_the_next_valence_band_of_its_spin_eV": 1.16, "distance_to_the_valence_top_of_the_other_spin_eV": 0.59}, "ground_state": {"method": "r²SCAN+rVV10", "program": "dft", "energy_above_hull_meV_per_atom": 0, "magnetic_order": "ferromagnetic", "kind_of_order_is_decided_in_this_method": false}, "notes_on_the_results": {"notes": ["The valence band comes within 0.02 eV of its top at a point near k = (0.55, 0.28, 0.25) too.", "The gap of these bands, 0.44 eV, is well under HSE06's, 1.82, so their edges may be other states than the real ones, or have other shapes.", "The remaining notes are on the crystal's structure and ground state.", "The ground state leaves out spin–orbit coupling, which is strong on Ru, and can change or remove the moments, and with them the order and any gap."], "on_the_method": {"known_error": "We have no test on magnets or on bands as narrow as its electrons' and holes', whose masses depend strongly on the functional, and whose real carriers often hop as small polarons."}}, "run_times": {"this_property": ["r²SCAN+rVV10 single point with band energies, 5 runs (9 atoms, 5×5×5 k-mesh, spin-polarised): from 22 s (bands at 33 k-points) to 62 s (bands at 320 k-points) on 16 vCPUs (Intel Xeon), summing to 3.6 min.", "r²SCAN+rVV10 single point with band energies (9 atoms, 5×5×5 k-mesh, bands at 2 k-points, spin-polarised): 52 s on 4 vCPUs (Intel Xeon).", "BoltzTraP2, band interpolation and Boltzmann transport (9 atoms, 3 bands, 201 irreducible k-points): 5 s on 4 vCPUs (AMD EPYC).", "Together these used 62 vCPU-minutes."]}}